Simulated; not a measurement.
{"reaction": "NbH3Cp2 + SiH4 → NbH3(SiH3)Cp + CpH", "what": "Silylation in the gas: the SiH3 of SiH4 takes the place of Cp on Nb, and that leaves with its H.", "abbreviations": {"CpH": "cyclopentadiene, C5H6", "Cp": "cyclopentadienyl, C5H5"}, "about": "One reaction of two uncharged molecules in the gas. The first is a precursor for atomic layer or chemical vapour deposition, a fragment of one or the product of its earlier exchanges, and the other a co-reactant, etchant, by-product or radical that it may meet. Such reactions run where doses overlap, and are only analogues of those on a surface. The reaction was listed by rule, so the same pair may react faster in another way, and its molecules may never have been made. Each is taken as a monomer, though some, such as BH3 and many of Al's, dimerise. Formulas show which atoms are joined, and no multiple bonds.", "method": {"program": "PySCF 2.15.1, in Gaussian basis sets with density fitting. Elements beyond Kr have scalar-relativistic core potentials, and lighter ones no relativity.", "search": "The learned potential OrbMol-v2 searched each molecule's shapes, conformers and spins. It sought the path from random guesses with the bonds half made, and by drawing the free molecules together, and followed each saddle down on both sides. Isomers of one complex are taken to interconvert freely.", "structures": "The lowest few forms of each molecule and the lowest path's saddles were relaxed in ωB97X-D3(BJ), in def2-TZVP with def2-SVP on C and H. So were that path's intermediates, and the reactants' complex and the deepest one where the potential binds them by over 34 kJ/mol, in one whole spin. That functional also gave the harmonic vibrations (by finite differences), the dipoles, the Mayer bond orders and the Hirshfeld charges, whose free atoms are spherical, spin-restricted Hartree–Fock ones.", "energies": "Single points on those structures in def2-TZVPD, with no counterpoise correction. ωB97M-V is the main method, and each molecule has the spin that is lowest in it. Open shells are unrestricted, and so is a singlet saddle, pair's complex or molecule with a partly filled d shell, where ωB97X-D3(BJ) finds that lower. Those states were tested for stability only in that functional, from which the others start. The d⁰ molecules of Cr, Ru and Os were tested too, unless a doubt says otherwise, but are taken as open shells only where all four functionals prefer that by 8 kJ/mol or more, since exact exchange favours it. Other singlet molecules are restricted and untested. r²SCAN has no exact exchange, and usually puts barriers too low. Spin–orbit coupling is left out, but for the levels of free O, OH and halogen atoms, which are from separate first-order PBE0 runs in our DFT code.", "thermal_terms": "Ideal gases at 1 bar, of rigid rotors with unscaled harmonic vibrations, each in one conformer. The entropy of modes under about 100 cm⁻¹ is damped by Grimme's formula. All the methods share these terms."}, "known_errors": ["Against measurements on small molecules, ωB97M-V missed three of our five marks. Its reaction enthalpies are off by 7 kJ/mol on average (8%) in 27 cases with no transition metal, which passed, and by 20 (24%) in 14 with one, which missed. Its 16 rates of abstraction are off threefold on average, which passed. Its 12 other rates are off twentyfold, and their changes between like cases by 106%, which missed. The worst are its only two of transition metals: Ti(NMe2)4 with NH3 is ten million times too slow, for no known reason, and Fe(CO)4 with H2, which changes spin, 20,000 times too fast. Its 20 activation energies are off by 7 kJ/mol (42%), which missed. In that order CCSD(T), which lacks that Ti case, is off by 6%, 16%, elevenfold, eightfold and 21%. Four more cases have no calculated rate. Nearly all the rates are of silanes and germanes, and none is of Mo, W, Ru, Rh or Ir, nor of an exchange between centres, a silylation, an addition to an oxo or a transfer of O.", "In 47 random cases with a rate, most of them small, a separate search from other random starts gave one over ten times higher in 1 (2%), by 300,000 times, and over ten times lower in 2.", "DFT refines only the potential's lowest saddle for a stage, unless that fails. "], "molecules": {"NbH3Cp2": {"spin": "singlet", "reacting_bonds": ["Nb–C 2.37 Å, order 0.43; summed over that group's 5 donor atoms, 2.02"], "charges_e": ["Nb +0.41"], "dipole_D": 2.47, "symmetry_number": 2}, "SiH4": {"spin": "singlet", "reacting_bonds": ["H–Si 1.48 Å, order 0.96"], "dipole_D": 0.0, "symmetry_number": 12}, "NbH3(SiH3)Cp": {"spin": "singlet", "reacting_bonds": ["Nb–Si 2.50 Å, order 0.96"], "charges_e": ["Nb +0.50"], "dipole_D": 4.12, "symmetry_number": 1}, "CpH": {"spin": "singlet", "reacting_bonds": ["H–C 1.11 Å, order 0.92"], "dipole_D": 0.49, "symmetry_number": 2}}, "of_which_zero_point_kJ_mol": -4.8, "reaction_entropy_at_298_K_J_mol_K": 71.1, "paths": [{"whole_spin": "singlet", "tries": 192, "path": "The lowest found, which DFT didn't confirm whole, so it has no rate. A lower one may exist.", "stages": [{"no_saddle_in_DFT": "The potential has one between the reactants' complex and the products' complex. DFT converged no saddle from it.", "electronic_energy_of_the_potentials_saddle_over_the_free_reactants_kJ_mol": {"ωB97M-V": 254.0, "PW6B95-D3(BJ)": 217.7, "PBE0-D3(BJ)": 216.4, "r²SCAN-D4": 215.9, "range": "38.1 kJ/mol, 17% of their mean size", "signs": "agree"}}], "lowest_complexes_found": [{"what": "the products' complex", "enthalpy_over_the_free_reactants_at_298_K_kJ_mol": {"ωB97M-V": 66.8, "PW6B95-D3(BJ)": 53.4, "PBE0-D3(BJ)": 41.4, "r²SCAN-D4": 54.8, "range": "25.4 kJ/mol, 47% of their mean size", "signs": "agree"}, "entropy_at_298_K_J_mol_K": -149.7, "parting": ["Nb–C 2.29 Å, order 0.74; summed over that group's 5 donor atoms, 2.45", "H–Si 2.98 Å, order 0.00"], "forming": ["Nb–Si 2.69 Å, order 0.46", "H–C 1.10 Å, order 0.95"], "other_bonds_between_the_two": ["C–Si 2.80 Å, order 0.14", "H–Si 1.71 Å, order 0.42", "H–Si 1.72 Å, order 0.42"], "charge_on_the_first_reactants_atoms_e": 0.04}]}], "run_times": ["search over shapes, conformers and spins, with the learned potential OrbMol-v2, 4 runs (5 to 24 atoms): 13 to 170 s each on 4 vCPUs (AMD EPYC, Intel Xeon).", "ωB97X-D3(BJ) relaxations and vibrations, and single points in four functionals, in PySCF, 3 runs (18 to 24 atoms): 795 to 2,038 s each on 8 vCPUs (AMD EPYC, Intel Xeon).", "ωB97X-D3(BJ) relaxations and vibrations, and single points in four functionals, in PySCF, 2 runs (5 to 11 atoms): 24 to 154 s each on 4 vCPUs (AMD EPYC).", "search for a reaction's path, with the learned potential OrbMol-v2, 2 runs (29 atoms): 1,941 to 1,969 s each on 16 vCPUs (AMD EPYC).", "ωB97X-D3(BJ) saddle search and vibrations, and single points in four functionals, in PySCF (29 atoms): 18,828 s on 16 vCPUs (AMD EPYC).", "ωB97X-D3(BJ) relaxation of a complex, its vibrations, and single points in four functionals, in PySCF (29 atoms): 2,628 s on 16 vCPUs (AMD EPYC)."]}